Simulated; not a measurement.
{"series": "Local modes of Zr_Hf–H_i(+1) across hosts", "what_changes": "the host", "about": "These values are gathered from the members' own records, and the series may have further members that aren't given here. A pair of members is compared in the methods that have both. The methods disagree on it if two put it in opposite orders, each by more than any stated margin, and it's otherwise too close to tell if one is within that margin. Signs are counted likewise. A percentage is null where the mean size is within the margin. Agreement between methods doesn't show that they're right.", "quantities": [{"quantity": "the harmonic wavenumber of the highest local vibrational mode of the defect's light atoms and their neighbours, in cm⁻¹", "methods_and_checks": ["Plane-wave PAW DFT in VASP, by finite displacements, in cells of 64 to 224 sites. Each method relaxes the defect itself, on one fixed lattice. A mode counts as local only outside the host's phonon bands, so a defect with none may still vibrate faster than one whose mode lies in a gap between them. Another method's value is for the mode that is highest in r²SCAN, though it may not be that method's own highest. It's r²SCAN's value times their ratio, which may be from a smaller cell or fewer k-points. A small v is a vacancy. For modes of H, r²SCAN passed a check against 43 measured lines, mostly stretches, in Si, Ge, III–V and II–VI compounds and oxides. Taking the anharmonic fundamental where one is given, it was 3.3% off on average and 12% at worst, and its changes between defects in one host were 15% off, with the right sign in all 61 that were over 3%. Ten of those stretches have only a harmonic value, which was 5% too high on average. With the same anharmonic shifts, HSE06 was about 4% off (mostly too high), PBEsol 6% (mostly too low) and RPBE 3%."], "members": [{"member": "monoclinic HfO₂", "note": "In r²SCAN it lies 325% above the host's phonon bands. The light atom with the largest share is H (94%), which is nearest to O at 0.98 Å and Hf at 2.36 Å.", "r²SCAN": 3488.0, "HSE06": 3554.0, "PBEsol": 3251.0, "RPBE": 3420.0}, {"member": "polar orthorhombic HfO₂", "note": "In r²SCAN it lies 353% above the host's phonon bands. The light atom with the largest share is H (94%), which is nearest to O at 0.97 Å and Zr at 2.42 Å.", "r²SCAN": 3567.0, "HSE06": 3642.0, "PBEsol": 3353.0, "RPBE": 3474.0}], "agreement": {"margin": 10.0, "all methods": {"on_each_member's_sign": {"agree": 2, "disagree": 0}, "on_each_pair's_order": {"agree": 1, "disagree": 0}}, "HSE06 against r²SCAN": {"on_each_member's_sign": {"agree": 2, "disagree": 0}, "on_each_pair's_order": {"agree": 1, "disagree": 0}, "mean_difference": 70.5, "mean_absolute_difference_as_percent_of_the_mean_size": 2.0, "mean_absolute_difference_in_changes_between_members_as_percent_of_their_mean_size": 11.4}, "PBEsol against r²SCAN": {"on_each_member's_sign": {"agree": 2, "disagree": 0}, "on_each_pair's_order": {"agree": 1, "disagree": 0}, "mean_difference": -226.0, "mean_absolute_difference_as_percent_of_the_mean_size": 6.4, "mean_absolute_difference_in_changes_between_members_as_percent_of_their_mean_size": 29.1}, "RPBE against r²SCAN": {"on_each_member's_sign": {"agree": 2, "disagree": 0}, "on_each_pair's_order": {"agree": 1, "disagree": 0}, "mean_difference": -80.5, "mean_absolute_difference_as_percent_of_the_mean_size": 2.3, "mean_absolute_difference_in_changes_between_members_as_percent_of_their_mean_size": 31.6}}}]}